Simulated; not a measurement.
{"reaction": "CuI + Si2H6 → CuH + SiH3SiH2I", "what": "Exchange of ligands in the gas: I on Cu changes places with H on the Si of Si2H6.", "about": "One reaction of two uncharged molecules in the gas. The first is a precursor for atomic layer or chemical vapour deposition, a fragment of one or the product of its earlier exchanges, and the other a co-reactant, etchant, by-product or radical that it may meet. Such reactions run where doses overlap, and are only analogues of those on a surface. The reaction was listed by rule, so the same pair may react faster in another way, and its molecules may never have been made. Each is taken as a monomer, though some, such as BH3 and many of Al's, dimerise. Formulas show which atoms are joined, and no multiple bonds.", "method": {"program": "PySCF 2.15.1, in Gaussian basis sets with density fitting. Elements beyond Kr have scalar-relativistic core potentials, and lighter ones no relativity.", "search": "The learned potential OrbMol-v2 searched each molecule's shapes, conformers and spins. It sought the path from random guesses with the bonds half made, and by drawing the free molecules together, and followed each saddle down on both sides. Isomers of one complex are taken to interconvert freely.", "structures": "The lowest few forms of each molecule and the lowest path's saddles were relaxed in ωB97X-D3(BJ), in def2-TZVP with def2-SVP on C and H. So were that path's intermediates, and the reactants' complex and the deepest one where the potential binds them by over 34 kJ/mol, in one whole spin. That functional also gave the harmonic vibrations (by finite differences), the dipoles, the Mayer bond orders and the Hirshfeld charges, whose free atoms are spherical, spin-restricted Hartree–Fock ones.", "energies": "Single points on those structures in def2-TZVPD, with no counterpoise correction. ωB97M-V is the main method, and each molecule has the spin that is lowest in it. Open shells are unrestricted, and so is a singlet saddle, pair's complex or molecule with a partly filled d shell, where ωB97X-D3(BJ) finds that lower. Those states were tested for stability only in that functional, from which the others start. The d⁰ molecules of Cr, Ru and Os were tested too, unless a doubt says otherwise, but are taken as open shells only where all four functionals prefer that by 8 kJ/mol or more, since exact exchange favours it. Other singlet molecules are restricted and untested. r²SCAN has no exact exchange, and usually puts barriers too low. Spin–orbit coupling is left out, but for the levels of free O, OH and halogen atoms, which are from separate first-order PBE0 runs in our DFT code.", "CCSD(T)": "On restricted Hartree–Fock orbitals with a frozen core, in def2-TZVPP, plus MP2's change on going to def2-QZVPP. It isn't extrapolated to a complete basis. Transition metals' outer s and p shells, and the d shells of Ga to Br and In to I, are correlated in these valence bases with no counterpoise correction, which overbinds their saddles and complexes (by up to 26 kJ/mol, or 39%, in a few tests in MP2).", "thermal_terms": "Ideal gases at 1 bar, of rigid rotors with unscaled harmonic vibrations, each in one conformer. The entropy of modes under about 100 cm⁻¹ is damped by Grimme's formula. All the methods share these terms.", "rates": "Transition-state theory from the free reactants over each saddle, with Eckart's tunnelling. That is in series with their meeting, as hard spheres 5 Å across, and with the products' parting, by detailed balance with such a meeting (or for a single product, with its falling apart at kT/h). They're forward rates, in the limit of high pressure, with any complex in a steady state. An error of 10 kJ/mol changes one eightfold at 300 °C. The shared entropies' error can be tenfold too, and isn't in the spread."}, "known_errors": ["Against measurements on small molecules, ωB97M-V missed three of our five marks. Its reaction enthalpies are off by 7 kJ/mol on average (8%) in 27 cases with no transition metal, which passed, and by 20 (24%) in 14 with one, which missed. Its 16 rates of abstraction are off threefold on average, which passed. Its 12 other rates are off twentyfold, and their changes between like cases by 106%, which missed. The worst are its only two of transition metals: Ti(NMe2)4 with NH3 is ten million times too slow, for no known reason, and Fe(CO)4 with H2, which changes spin, 20,000 times too fast. Its 20 activation energies are off by 7 kJ/mol (42%), which missed. In that order CCSD(T), which lacks that Ti case, is off by 6%, 16%, elevenfold, eightfold and 21%. Four more cases have no calculated rate. Nearly all the rates are of silanes and germanes, and none is of Mo, W, Ru, Rh or Ir, nor of an exchange between centres, a silylation, an addition to an oxo or a transfer of O.", "In 47 random cases with a rate, most of them small, a separate search from other random starts gave one over ten times higher in 1 (2%), by 300,000 times, and over ten times lower in 2.", "DFT refines only the potential's lowest saddle for a stage, unless that fails. "], "molecules": {"CuI": {"spin": "singlet", "reacting_bonds": ["Cu–I 2.37 Å, order 1.04"], "charges_e": ["Cu +0.36"], "dipole_D": 5.15, "symmetry_number": 1}, "Si2H6": {"spin": "singlet", "reacting_bonds": ["Si–H 1.49 Å, order 0.95"], "charges_e": ["Si +0.20"], "dipole_D": 0.0, "symmetry_number": 6}, "CuH": {"spin": "singlet", "reacting_bonds": ["Cu–H 1.49 Å, order 1.02"], "charges_e": ["Cu +0.20"], "dipole_D": 3.02, "symmetry_number": 1}, "SiH3SiH2I": {"spin": "singlet", "reacting_bonds": ["Si–I 2.43 Å, order 1.12"], "charges_e": ["Si +0.19"], "dipole_D": 1.35, "symmetry_number": 1}}, "reaction_enthalpy_at_298_K_kJ_mol": {"ωB97M-V": 84.3, "PW6B95-D3(BJ)": 85.0, "PBE0-D3(BJ)": 80.8, "r²SCAN-D4": 74.6, "CCSD(T)": 82.6, "range": "10.4 kJ/mol, 13% of their mean size", "signs": "agree"}, "of_which_zero_point_kJ_mol": -6.8, "reaction_entropy_at_298_K_J_mol_K": 6.1, "ωB97M-V_reaction_free_energy_at_1_bar_kJ_mol": {"100 °C": 82.2, "200 °C": 81.8, "300 °C": 81.4, "400 °C": 81.0}, "paths": [{"whole_spin": "singlet", "tries": 64, "path": "The lowest found. A lower one may exist.", "stages": [{"no_barrier": "On the potential the free products can fall together into the reactants' complex with no barrier. ωB97X-D3(BJ) single points at 18 places on that approach, from +1 to -215 kJ/mol over those molecules in their lowest spins, show none over 4 kJ/mol, though one between two of them wouldn't show, and that functional and basis tend to bind more than ωB97M-V does."}], "lowest_complexes_found": [{"what": "the reactants' complex", "enthalpy_over_the_free_reactants_at_298_K_kJ_mol": {"ωB97M-V": -89.3, "PW6B95-D3(BJ)": -93.3, "PBE0-D3(BJ)": -99.9, "r²SCAN-D4": -124.5, "range": "35.2 kJ/mol, 35% of their mean size", "signs": "agree"}, "entropy_at_298_K_J_mol_K": -132.5, "parting": ["Cu–I 2.38 Å, order 1.06", "Si–H 1.57 Å, order 0.57"], "forming": ["Cu–H 1.63 Å, order 0.36", "Si–I 4.66 Å, order 0.02"], "other_bonds_between_the_two": ["Cu–Si 2.41 Å, order 0.47"], "charge_on_the_first_reactants_atoms_e": -0.08}]}], "rates": {"no_saddle": "The methods enter only by the reaction's free energy, so their agreement says nothing of the rate's error.", "°C": [100, 200, 300, 400], "log10_rate_constant_cm3_per_molecule_and_s": {"ωB97M-V": [-21.0, -18.5, -16.8, -15.7], "PW6B95-D3(BJ)": [-21.1, -18.6, -16.9, -15.7], "PBE0-D3(BJ)": [-20.5, -18.1, -16.5, -15.4], "r²SCAN-D4": [-19.7, -17.4, -15.9, -14.9], "CCSD(T)": [-20.8, -18.3, -16.7, -15.5], "range": [1.4, 1.2, 1.0, 0.8]}, "ωB97M-V_log10_chance_per_collision": [-11.5, -9.0, -7.4, -6.3], "ωB97M-V_limited_at_300_°C_by": "the products' parting, so this is only a ceiling, and the need to line up can make the real rate far lower"}, "run_times": ["search over shapes, conformers and spins, with the learned potential OrbMol-v2, 4 runs (2 to 8 atoms): 10 to 16 s each on 4 vCPUs (AMD EPYC, Intel Xeon).", "ωB97X-D3(BJ) relaxations and vibrations, and single points in four functionals, in PySCF, 2 runs (2 atoms): 14 to 67 s each on 16 vCPUs (AMD EPYC).", "ωB97X-D3(BJ) relaxations and vibrations, and single points in four functionals, in PySCF, 2 runs (8 atoms): 60 to 202 s each on 4 vCPUs (AMD EPYC).", "search for a reaction's path, with the learned potential OrbMol-v2 (10 atoms): 207 s on 16 vCPUs (AMD EPYC).", "ωB97X-D3(BJ) single points along a path, in PySCF (10 atoms): 177 s on 8 vCPUs (AMD EPYC).", "ωB97X-D3(BJ) relaxation of a complex, its vibrations, and single points in four functionals, in PySCF (10 atoms): 292 s on 8 vCPUs (AMD EPYC).", "CCSD(T) in a triple-zeta basis, and MP2 in that and a quadruple-zeta one, in PySCF, 3 runs (2 to 8 atoms): 11 to 81 s each on 4 vCPUs (AMD EPYC).", "CCSD(T) in a triple-zeta basis, and MP2 in that and a quadruple-zeta one, in PySCF (8 atoms): 237 s on 8 vCPUs (AMD EPYC)."]}